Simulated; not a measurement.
{"reaction": "Si(OCH3)3(CH2CH2CH3) + C6H5OH → Si(OCH3)2(OC6H5)(CH2CH2CH3) + CH3OH", "site": "C6H5OH stands for a phenolic hydroxyl. The surface is an oxidised carbon mask, or a resist.", "what": "Exchange. It breaks Si–O and H–O, and makes Si–O and H–O.", "about": "In area-selective deposition, unwanted growth often starts at a few sites or flaws of the surface that should stay bare. This is one first reaction at such a site, of a precursor, a fragment of one, an inhibitor, a co-reactant or a by-product. The second reactant is a small molecule that stands for one site of a surface, and its other groups only cap the bonds that would go on into the solid. It's free in the gas, so it lacks the solid's stiffness, crowding and neighbouring sites, and a cap that bends round and binds can set a value or a trend. Each molecule is taken as a monomer, though some dimerise, as many of Al's do. The entropies and rates are those of two free molecules, so they don't give a chance of sticking to a surface. The reaction was listed by rule, so the same pair may react faster in another way, and its molecules may never have been made. A complex may be held by a cap, and needn't be the lowest. Formulas show which atoms were joined at the start, and no multiple bonds.", "method": {"program": "PySCF 2.15.1, in Gaussian basis sets with density fitting. Elements beyond Kr have scalar-relativistic core potentials, and lighter ones no relativity.", "search": "The learned potential OrbMol-v2 searched each molecule's shapes, conformers and spins. It sought the path from random guesses with the bonds half made, and by drawing the free molecules together, and followed each saddle down on both sides. Isomers of one complex are taken to interconvert freely.", "structures": "The lowest few forms of each molecule and the lowest path's saddles were relaxed in ωB97X-D3(BJ), in def2-TZVP with def2-SVP on C and H. So were that path's intermediates, and the reactants' complex and the deepest one where the potential binds them by over 34 kJ/mol, in one whole spin. That functional also gave the harmonic vibrations (by finite differences), the dipoles, the Mayer bond orders and the Hirshfeld charges, whose free atoms are spherical, spin-restricted Hartree–Fock ones.", "energies": "Single points on those structures in def2-TZVPD, with no counterpoise correction. ωB97M-V is the main method, and each molecule has the spin that is lowest in it. Open shells are unrestricted, and so is a singlet saddle, pair's complex or molecule with a partly filled d shell, where ωB97X-D3(BJ) finds that lower. Those states were tested for stability only in that functional, from which the others start. The d⁰ molecules of Cr, Ru and Os were tested too, unless a doubt says otherwise, but are taken as open shells only where all four functionals prefer that by 8 kJ/mol or more, since exact exchange favours it. Other singlet molecules are restricted and untested. r²SCAN has no exact exchange, and usually puts barriers too low. Spin–orbit coupling is left out, but for the levels of free O, OH and halogen atoms, which are from separate first-order PBE0 runs in our DFT code.", "thermal_terms": "Ideal gases at 1 bar, of rigid rotors with unscaled harmonic vibrations, each in one conformer. The entropy of modes under about 100 cm⁻¹ is damped by Grimme's formula. All the methods share these terms.", "rates": "Transition-state theory from the free reactants over each saddle, with Eckart's tunnelling. That is in series with their meeting, as hard spheres 5 Å across, and with the products' parting, by detailed balance with such a meeting (or for a single product, with its falling apart at kT/h). They're forward rates, in the limit of high pressure, with any complex in a steady state. An error of 10 kJ/mol changes one eightfold at 300 °C. The shared entropies' error can be tenfold too, and isn't in the spread."}, "known_errors": ["Against measurements on small molecules, ωB97M-V missed three of our five marks. Its reaction enthalpies are off by 7 kJ/mol on average (8%) in 27 cases with no transition metal, which passed, and by 20 (24%) in 14 with one, which missed. Its 16 rates of abstraction are off threefold on average, which passed. Its 12 other rates are off twentyfold, and their changes between like cases by 106%, which missed. The worst are its only two of transition metals: Ti(NMe2)4 with NH3 is ten million times too slow, for no known reason, and Fe(CO)4 with H2, which changes spin, 20,000 times too fast. Its 20 activation energies are off by 7 kJ/mol (42%), which missed. In that order CCSD(T), which lacks that Ti case, is off by 6%, 16%, elevenfold, eightfold and 21%. Four more cases have no calculated rate. Nearly all the rates are of silanes and germanes, and none is of Mo, W, Ru, Rh or Ir, nor of an exchange between centres, a silylation, an addition to an oxo or a transfer of O.", "In 47 random cases with a rate, most of them small, a separate search from other random starts gave one over ten times higher in 1 (2%), by 300,000 times, and over ten times lower in 2.", "DFT refines only the potential's lowest saddle for a stage, unless that fails. ", "No site's model was checked against a measurement on a surface. So a small difference between two sites may be chance."], "molecules": {"Si(OCH3)3(CH2CH2CH3)": {"spin": "singlet", "reacting_bonds": ["Si–O 1.64 Å, order 1.21"], "charges_e": ["Si +0.51"], "dipole_D": 1.36, "symmetry_number": 1}, "C6H5OH": {"spin": "singlet", "reacting_bonds": ["H–O 0.96 Å, order 0.96"], "dipole_D": 1.35, "symmetry_number": 1}, "Si(OCH3)2(OC6H5)(CH2CH2CH3)": {"spin": "singlet", "reacting_bonds": ["Si–O 1.66 Å, order 1.07"], "charges_e": ["Si +0.52"], "dipole_D": 0.93, "symmetry_number": 1}, "CH3OH": {"spin": "singlet", "reacting_bonds": ["H–O 0.96 Å, order 0.98"], "dipole_D": 1.78, "symmetry_number": 1}}, "reaction_enthalpy_at_298_K_kJ_mol": {"ωB97M-V": -2.6, "PW6B95-D3(BJ)": -3.2, "PBE0-D3(BJ)": -2.2, "r²SCAN-D4": -0.1, "range": "3.1 kJ/mol, of values near zero", "signs": "too near zero to tell"}, "of_which_zero_point_kJ_mol": -0.8, "reaction_entropy_at_298_K_J_mol_K": -24.0, "ωB97M-V_reaction_free_energy_at_1_bar_kJ_mol": {"100 °C": 6.5, "200 °C": 9.3, "300 °C": 12.0, "400 °C": 14.8}, "paths": [{"whole_spin": "singlet", "tries": 224, "path": "The lowest found. A lower one may exist.", "stages": [{"saddle_between": "the reactants' complex and the products' complex, by descents on the potential, whose saddle is like this one", "imaginary_mode_cm-1": "276i", "enthalpy_over_the_free_reactants_at_298_K_kJ_mol": {"ωB97M-V": 83.2, "PW6B95-D3(BJ)": 86.1, "PBE0-D3(BJ)": 81.8, "r²SCAN-D4": 79.5, "range": "6.6 kJ/mol, 8% of their mean size", "signs": "agree"}, "of_which_zero_point_kJ_mol": 0.9, "entropy_at_298_K_J_mol_K": -206.3, "parting": ["Si–O 1.82 Å, order 0.75", "H–O 1.43 Å, order 0.23"], "forming": ["Si–O 2.02 Å, order 0.56", "H–O 1.05 Å, order 0.70"], "charge_on_the_first_reactants_atoms_e": 0.09, "structure_Å": "C 0.00 0.00 0.00; H -0.28 0.04 1.07; H 0.00 1.04 -0.38; H 1.03 -0.39 -0.07; C -0.98 -0.87 -0.78; H -0.67 -0.95 -1.84; H -0.95 -1.90 -0.38; C -2.43 -0.34 -0.72; H -2.73 -0.21 0.33; H -2.47 0.66 -1.19; Si -3.61 -1.44 -1.63; O -3.04 -3.10 -2.13; C -3.48 -3.79 -3.31; H -3.05 -4.80 -3.30; H -4.58 -3.84 -3.34; H -3.12 -3.22 -4.18; O -5.24 -1.20 -1.60; C -6.13 -1.19 -0.51; H -7.15 -1.06 -0.90; H -6.07 -2.12 0.07; H -5.91 -0.34 0.17; O -3.36 -0.98 -3.23; C -3.85 0.23 -3.74; H -3.46 0.37 -4.76; H -3.52 1.10 -3.14; H -4.95 0.24 -3.78; O -3.75 -2.71 -0.07; H -3.29 -3.47 -1.18; C -3.21 -2.67 1.17; C -3.70 -1.79 2.15; H -4.53 -1.12 1.89; C -3.14 -1.76 3.42; H -3.53 -1.06 4.17; C -2.09 -2.62 3.76; H -1.65 -2.60 4.76; C -1.61 -3.51 2.80; H -0.79 -4.19 3.04; C -2.16 -3.54 1.52; H -1.78 -4.24 0.76"}], "lowest_complexes_found": [{"what": "the reactants' complex", "enthalpy_over_the_free_reactants_at_298_K_kJ_mol": {"ωB97M-V": -39.8, "PW6B95-D3(BJ)": -35.4, "PBE0-D3(BJ)": -39.7, "r²SCAN-D4": -40.0, "range": "4.6 kJ/mol, 12% of their mean size", "signs": "agree"}, "entropy_at_298_K_J_mol_K": -174.4, "parting": ["Si–O 1.66 Å, order 1.06", "H–O 0.98 Å, order 0.93"], "forming": ["Si–O 3.58 Å, order 0.03", "H–O 1.82 Å, order 0.06"], "charge_on_the_first_reactants_atoms_e": 0.05}]}], "rates": {"°C": [100, 200, 300, 400], "log10_rate_constant_cm3_per_molecule_and_s": {"ωB97M-V": [-28.9, -26.4, -24.7, -23.5], "PW6B95-D3(BJ)": [-29.3, -26.7, -24.9, -23.7], "PBE0-D3(BJ)": [-28.7, -26.2, -24.5, -23.4], "r²SCAN-D4": [-28.4, -26.0, -24.3, -23.2], "range": [0.9, 0.7, 0.6, 0.5]}, "ωB97M-V_log10_chance_per_collision": [-19.4, -16.9, -15.2, -14.1], "ωB97M-V_limited_at_300_°C_by": "a saddle", "ωB97M-V_tunnelling_factor_at_the_highest_saddle": [1.1, 1.0, 1.0, 1.0]}, "run_times": ["search over shapes, conformers and spins, with the learned potential OrbMol-v2, 2 runs (26 to 33 atoms): 117 to 118 s each on 16 vCPUs (AMD EPYC, Intel Xeon).", "ωB97X-D3(BJ) relaxations and vibrations, and single points in four functionals, in PySCF (26 atoms): 1,726 s on 8 vCPUs (AMD EPYC).", "search over shapes, conformers and spins, with the learned potential OrbMol-v2, 2 runs (6 to 13 atoms): 12 to 37 s each on 4 vCPUs (AMD EPYC).", "ωB97X-D3(BJ) relaxations and vibrations, and single points in four functionals, in PySCF, 2 runs (6 to 13 atoms): 31 to 454 s each on 4 vCPUs (AMD EPYC, Intel Xeon).", "ωB97X-D3(BJ) relaxations and vibrations, and single points in four functionals, in PySCF (33 atoms): 3,588 s on 16 vCPUs (Intel Xeon).", "search for a reaction's path, with the learned potential OrbMol-v2, 2 runs (39 atoms): 2,235 to 3,101 s each on 16 vCPUs (AMD EPYC).", "ωB97X-D3(BJ) saddle search and vibrations, and single points in four functionals, in PySCF (39 atoms): 7,370 s on 32 vCPUs (AMD EPYC).", "ωB97X-D3(BJ) relaxation of a complex, its vibrations, and single points in four functionals, in PySCF (39 atoms): 5,041 s on 32 vCPUs (AMD EPYC)."]}